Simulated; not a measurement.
{"formula": "BaPd2Au", "space_group": "R-3m", "property": "orbital make-up of the electronic states", "method": {"name": "r²SCAN, with Löwdin's projections of the states", "program": "our DFT code", "known_error": "In our tests on 61 crystals, our DFT code and VASP agreed within 0.05 eV on a centre and 1 point on a share nine times in ten, but another choice of orbitals often changes a share by 10 to 60% of itself, and typically moves a centre by 0.1 eV, or by 0.3 for an early metal's d and 0.7 for a metal's p."}, "notes": ["Our DFT code projects the states on free atoms' orbitals, made orthogonal by Löwdin's method, and our own script averages over energy, so counts and shares are approximate.", "A shell's centre is the mean energy of the middle 80% of its filled states, over all its element's atoms, and its marks are the means around their 10% and 90% points. Its count includes its share of the bonds, so a formally empty shell has one too.", "Energies are from the Fermi level, and states are counted down to −12 eV, or −17 for Ba 5p. A shell may have gaps between its marks, so its centre is a mean and needn't be a level. Weight in a distant band can pull a mark far out, and the centre too.", "Densities of states are of both spins, and are converged to about 5%, except beside narrow peaks and in dips. Those at the Fermi level are averaged over about 0.1 eV, so beside a steep edge they take in its tail.", "The empty d shell of Ba is projected on for the shares, and not for the counts.", "The d shell of Ba is wide enough to take in part of the neighbours' states, so its weight at the Fermi level can be too high.", "These states are calculated without spin–orbit coupling, which would split Au 5d and Ba 5p."], "caution": "Some of these results are doubtful; see the notes after them.", "values": {"filled_shells": {"Ba 5p": {"electrons_per_atom": 6.0, "centre_eV": -13.7, "lower_mark_eV": -14.2, "upper_mark_eV": -12.6}, "Pd 4d": {"electrons_per_atom": 9.5, "centre_eV": -2.43, "lower_mark_eV": -4.3, "upper_mark_eV": -1.2}, "Au 5d": {"electrons_per_atom": 9.8, "centre_eV": -4.44, "lower_mark_eV": -5.3, "upper_mark_eV": -2.3}}, "states_at_the_fermi_level_per_eV_per_atom": 0.28, "mean_states_per_eV_per_atom_in_ranges_from_the_fermi_level": {"−1.5 to 0 eV": 0.68, "−0.3 to 0 eV": 0.22, "0 to 0.3 eV": 0.29, "0 to 1.5 eV": 0.38}, "shares_at_the_fermi_level_percent": {"Pd 4d": 29, "Ba 5d": 23, "Au 5d": 6, "the rest": 43}, "states_at_the_fermi_level_per_eV_per_atom_of_its_element": {"Ba 5d": 0.25, "Pd 4d": 0.16, "Au 5d": 0.064}}, "structure": {"cell": {"a": 5.714, "c": 27.1}, "sites": [["Ba", "3a", 0, 0, 0], ["Ba", "6c", 0, 0, 0.1371], ["Pd", "18h", 0.166, 0.834, 0.2506], ["Au", "3b", 0, 0, 0.5], ["Au", "6c", 0, 0, 0.3327]], "relaxed_in": "r²SCAN", "starting_structure": "a guess, made by putting other elements into another crystal's structure, and relaxing or resizing it with learned potentials"}, "ground_state": {"method": "r²SCAN", "program": "our DFT code", "energy_above_hull_meV_per_atom": 0, "magnetic_order": "none"}, "notes_on_the_results": {"notes": ["Within 1.5 eV of the Fermi level the density of states, per eV and atom and averaged over about 0.1 eV, is highest (1.90) at the lower end of that range. Within 1.5 eV of the Fermi level it is lowest (0.20) at −0.20 eV.", "The rest of the states lies in shells that aren't named, such as most elements' outer s, or in no orbital, as between the atoms. At the Fermi level it is so large that the named shells are a poor description. Most metals' empty p shells aren't projected on, so their neighbours' counts and shares take in part of that weight."]}, "run_times": {"this_property": ["Our DFT code, r²SCAN single point with density of states, 2 runs (12 atoms, 7×7×7 k-mesh, 14×14×14 k-mesh for the density of states): 41 to 45 s each on 16 vCPUs (AMD EPYC).", "Of these, the runs added for the analysis of the shells (methods run: r²SCAN) used 12 vCPU-minutes.", "Of these, the runs added for the analysis of the Fermi level (methods run: r²SCAN) used 11 vCPU-minutes.", "A calculation may also rest on runs that weren't added for it."]}}